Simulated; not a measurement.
{"property": "local vibrational modes of a defect", "host": "wurtzite AlN", "formula": "AlN", "defect": "an interstitial N", "symbol": "N_i", "charge": "+1", "space_group_of_the_host": "P6_3mc", "series": ["Local modes of an interstitial atom in wurtzite AlN", "Local modes of N_i in wurtzite AlN, by charge", "Local modes of N_i(+1) across hosts"], "method": "Every value is calculated by DFT, and not measured, in the plane-wave PAW program VASP 6.6.1, and is in the meta-GGA r²SCAN unless it's under another method's name. The cell has 72 sites, on the lattice of r²SCAN in our DFT code, with one mean-value k-point, a cutoff of 500 eV and the PAW files Al and N_GW_new. Its charge has a uniform background, and its forces no correction for that. Each run began with a rough one in PBEsol, from neutral atoms, whose mismatch in charge can set off a BRMIX warning there. The form and spin that it starts from were the lowest at this charge in HSE06, in a search of many sites, shapes and spins in our DFT code, on an earlier build, in which this charge is stable for some Fermi levels. That leaves out states whose carrier spreads into the host's bands. Such a search misses a lower form in about 4% of cases. r²SCAN relaxed that start, and moved the light atom (N#1) by ±0.02 Å along three axes. The other force constants began as the perfect supercell's in r²SCAN, with guessed springs for new bonds. Those that a local mode needs were then calculated, by further moves along it, until at least 95% of it lay along calculated moves. That analysis is by our own code. To compare methods, the screened hybrid HSE06 and the GGAs PBEsol and RPBE were each set to relax the defect in that cell, and to move it there along the highest of those modes, up to three (only the highest of a degenerate set), allowing for a small change in their shape. As a check, r²SCAN did the same in a larger cell, of 160 sites. All keep that one lattice. Each method's own would change its values. There is no dispersion term, spin–orbit coupling, temperature or zero-point expansion of the lattice.", "lab_check": "For modes of heavier atoms, r²SCAN passed a check against 45 measured lines in semiconductors, with none in an oxide. It found no mode for one. Its harmonic values of the rest were 2.0% off on average and 9% at worst, and its changes between defects in one host were 8% off, with the right sign in 269 of the 270 that were over 3%. HSE06 was about 2% off, and PBEsol and RPBE 3 to 4% too low. Over both H and heavier atoms, 45 isotope shifts were 4.6% off. Most of the measured lines were read in abstracts, reviews and tables, and no mode in a gap of the host's bands was among them.", "known_error": "In 95 defects in oxides, nitrides and other crystals with wide gaps, a cell of about twice this size changed local modes by 0.5% on average and 2.6% at most, but for one that relaxed otherwise. A 2×2×2 k-mesh changed those of about 120 defects by 0.2% on average and 3% at most. Harder PAW files at 950 eV changed 115 defects' modes by 0.5% on average and 7% at most. Moving every atom changed three defects' by at most 0.2%. A mode near a band's edge can count as local in one cell and not in another, and one can be missed if it's weakly localised, above all in a gap, or if it lies mostly on a displaced neighbour. Under 1,000 cm⁻¹ HSE06's values, which come from its forces, are now and then rough. ", "definitions": "A local mode here lies outside the perfect crystal's phonon bands (over 1% above their top, or in a gap and 2.5% clear of them), and has at least 30% of its kinetic energy on the light atoms and their neighbours. The defect's other atoms may have modes of their own, which are given apart, and only where they were calculated and lie over 2% above the bands. The point group is that of the atoms within about 3 Å of the defect, to 0.05 Å. Modes that it makes degenerate are given as one, at their mean, since the cell's shape and its k-points can split them, and can lower the point group too. Wavenumbers are harmonic unless they're called anharmonic, and are for each element's commonest isotope. Whether a mode shows in infrared absorption or Raman scattering isn't calculated. A light atom's force constants and own wavenumbers are with every other atom held, along its three principal axes, and aren't lines of a spectrum. Its quartiles are those of the wavenumbers among which its kinetic energy along that axis is shared once all atoms move. Inside the host's bands these are rough, since they rest mostly on the perfect crystal's force constants, and are no sharp lines. A small v is a vacancy.", "notes": ["In the run with a net spin of 0 μB the energy stopped changing before the density was self-consistent, so that energy is rough."], "structure_in_r²SCAN": {"shape": "One N lies 0.64 Å from a 4-fold site of N, with 1 N at 1.27 Å and 2 Al at 1.88 Å. Of the host's other atoms, these have drawn apart: Al–N from 1.89 to 2.61 Å and Al–N from 1.89 to 2.62 Å.", "point_group": "Cs", "atoms_Å": {"N#1": "0.000 0.000 0.000", "N#2": "-0.001 -1.014 0.771", "Al#3": "0.001 1.588 1.016", "Al#4": "-0.001 -0.414 -1.854"}, "largest_force_left_eV/Å": 0.007}, "electrons_in_r²SCAN": {"net_spin_μB": 2, "moments_in_the_atoms'_spheres_μB": {"N#1": 0.64, "N#2": 0.62}, "least_gap_within_one_spin_at_the_k_point_eV": 2.75, "energies_of_other_net_spins_above_it_unrelaxed_eV": {"0 μB, with every electron paired (opposed spins weren't tried, and may lie lower)": 1.04, "4 μB": 5.85}}, "top_of_the_host's_phonon_bands_in_r²SCAN": "898 cm⁻¹, from the force constants of a perfect cell of 160 sites. Those lack the long-range field of the longest longitudinal optical waves, which may lie higher, or in a gap. Without that field a gap among the optical bands can also close, and a mode in it then isn't listed.", "local_modes": [{"r²SCAN_wavenumber_cm⁻¹": 1499, "degeneracy": 1, "lies": "67% above the host's phonon bands", "motion": "It mainly stretches N#2–N#1.", "shares_of_its_kinetic_energy": {"N#1": 0.51, "N#2": 0.49}, "moves_for_a_longest_of_1": {"N#1": "0.00 0.79 -0.61", "N#2": "0.00 -0.78 0.58"}, "changes_of_bonds_with_those_moves": {"N#1–N#2": 1.97, "N#1–Al#3": -0.35, "N#1–Al#4": -0.43}, "direction_of_N#1's_move": "52° from the c axis", "isotopes_in_r²SCAN": [{"change": "¹⁵N in place of ¹⁴N at N#1", "wavenumber_cm⁻¹": 1473, "shift_cm⁻¹": -25.7}, {"change": "¹⁵N in place of ¹⁴N at N#2", "wavenumber_cm⁻¹": 1475, "shift_cm⁻¹": -24.3}], "by_method_cm⁻¹": {"r²SCAN": 1499, "HSE06": 1579, "PBEsol": 1483, "RPBE": 1464, "r²SCAN in the larger cell": 1505}, "methods'_range_as_%_of_their_mean": 7.6}], "light_atoms_in_r²SCAN": [{"atom": "N#1", "neighbours_Å": {"N#2": 1.274, "Al#3": 1.885, "Al#4": 1.9}, "principal_axes": [{"axis": "0.00 0.79 -0.61", "force_constant_eV/Å²": 63.2, "own_wavenumber_cm⁻¹": 1108, "quartiles_cm⁻¹": [350, 1500, 1500]}, {"axis": "0.00 -0.61 -0.79", "force_constant_eV/Å²": 19.9, "own_wavenumber_cm⁻¹": 621, "quartiles_cm⁻¹": [420, 700, 710]}, {"axis": "1.00 0.00 0.00", "force_constant_eV/Å²": 3.85, "own_wavenumber_cm⁻¹": 274, "quartiles_cm⁻¹": [200, 250, 290]}]}], "bonds_by_method_Å": {"N#1–N#2": {"r²SCAN": 1.274, "HSE06": 1.262, "PBEsol": 1.277, "RPBE": 1.283, "r²SCAN in the larger cell": 1.274}}, "host_crystal": {"primitive_cell_Å": ["3.1071 0.0000 0.0000", "-1.5536 2.6908 0.0000", "0.0000 0.0000 4.9789"], "supercell_matrices": {"72 sites": [[-3, -1, -1], [3, 1, -1], [0, -3, 1]]}}, "run_times": ["r²SCAN relaxation, force constants and local modes, in VASP, in the small cell (73 atoms): 738 s on 16 vCPUs (Intel Xeon).", "HSE06 relaxation and displacements, in VASP, in the small cell (73 atoms): 626 s on 32 vCPUs (AMD EPYC).", "PBEsol relaxation and displacements, in VASP, in the small cell (73 atoms): 257 s on 16 vCPUs (AMD EPYC).", "RPBE relaxation and displacements, in VASP, in the small cell (73 atoms): 402 s on 16 vCPUs (AMD EPYC).", "r²SCAN relaxation and displacements, in VASP, in the main cell (161 atoms): 3,140 s on 16 vCPUs (AMD EPYC).", "r²SCAN single point at another spin, in VASP, in the small cell, 2 runs (73 atoms): 101 to 133 s each on 16 vCPUs (AMD EPYC)."]}